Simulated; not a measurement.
{"formula": "FrGdS4", "space_group": "P4/nbm", "property": "Bader charges", "method": {"name": "r²SCAN+rVV10, with Bader's analysis of the density", "program": "our DFT code", "known_error": "In our tests on over 100 crystals, our DFT code's and VASP's mean charges of an element differed by 0.01 e in the median, and by about 0.3 e at most, in perchlorates, where our DFT code's match a calculation with all the electrons."}, "notes": ["A Bader charge is not an oxidation state: in a salt it's usually smaller, and in an alloy it also counts how the atoms share the space.", "Our own script averages the atoms' charges, and gives any maximum of the density on a bond between two like atoms of a non-metal or metalloid to those atoms.", "The values leave out spin–orbit coupling.", "The remaining notes are on the crystal's structure and ground state.", "Nearly all the compounds of Fr from which the hull is built are copies of like elements' compounds, so a missing competing phase is likelier than usual.", "The gap in r²SCAN+rVV10 is typically 20 to 30% too narrow, by our tests.", "r²SCAN+rVV10 can choose the wrong magnetic order, or give one to a crystal that really has none."], "structure": {"origin_choice": 2, "cell": {"a": 5.989, "c": 8.753}, "sites": [["Fr", "2a", 0.25, 0.25, 0], ["Gd", "2b", 0.25, 0.25, 0.5], ["S", "8m", 0.1258, 0.8742, 0.3142]], "relaxed_in": "r²SCAN+rVV10", "starting_structure": "a guess, made by putting other elements into another crystal's structure, with its cell estimated from like compounds, by learned potentials and a fit to DFT's volumes"}, "values": {"mean_charges_e": {"Fr": 0.82, "Gd": 1.9, "S": -0.68}, "mean_basin_volumes_Å3": {"Fr": 40.6, "Gd": 16.2, "S": 24.9}}, "ground_state": {"method": "r²SCAN+rVV10", "program": "our DFT code", "energy_above_hull_meV_per_atom": 8, "magnetic_order": "antiferromagnetic"}, "run_times": {"this_property": ["Our DFT code, r²SCAN+rVV10 single point with Bader charges (12 atoms, 150 k-points, spin-polarised): 21 s on 16 vCPUs (AMD EPYC)."]}}